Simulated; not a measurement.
{"formula": "Zr2Ir5Al", "space_group": "Pbam", "property": "Bader charges", "method": {"name": "r²SCAN, with Bader's analysis of the density", "program": "our DFT code", "known_error": "In our tests on over 100 crystals, our DFT code's and VASP's mean charges of an element differed by 0.01 e in the median, and by about 0.3 e at most, in perchlorates, where our DFT code's match a calculation with all the electrons."}, "notes": ["Sites are numbered by element in the order of the structure's list, and are given only where an element's atoms differ by 0.05 e or more.", "A Bader charge is not an oxidation state: in a salt it's usually smaller, and in an alloy it also counts how the atoms share the space.", "Our own script averages the atoms' charges, and gives any maximum of the density on a bond between two like atoms of a non-metal or metalloid to those atoms.", "Electrons between the atoms, as in an electride, count as an atom's unless the density has a maximum there.", "The values leave out spin–orbit coupling."], "values": {"mean_charges_e": {"Zr": 1.84, "Ir": -1.14, "Al": 2.03}, "charges_of_unlike_sites_e": {"Ir1": -1.1, "Ir2": -1.4, "Ir3": -0.9}, "mean_basin_volumes_Å3": {"Zr": 11.1, "Ir": 19.4, "Al": 5.5}}, "structure": {"cell": {"a": 5.548, "b": 11.016, "c": 4.075}, "sites": [["Zr", "4g", 0.1921, 0.1379, 0], ["Ir", "2b", 0, 0, 0.5], ["Ir", "4g", 0.1944, 0.3895, 0], ["Ir", "4h", 0.055, 0.7513, 0.5], ["Al", "2d", 0, 0.5, 0.5]], "relaxed_in": "r²SCAN", "starting_structure": "a guess, made by putting other elements into another crystal's structure, and relaxing or resizing it with learned potentials"}, "ground_state": {"method": "r²SCAN", "program": "our DFT code", "energy_above_hull_meV_per_atom": 0, "magnetic_order": "none"}, "run_times": {"this_property": ["Our DFT code, r²SCAN single point with Bader charges (16 atoms, 378 k-points): 25 s on 16 vCPUs (AMD EPYC)."]}}